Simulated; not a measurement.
{"formula": "Fr3H2Cl", "space_group": "P-3m1", "property": "relaxed structure and formation energy", "method": {"name": "r²SCAN+rVV10", "program": "dft", "known_error": "On compounds with a large volume per atom in our tests, it missed measured formation enthalpies by 0.06 eV per atom and volumes by 1.7% on average."}, "notes": ["A learned potential took the relaxation's first steps, and DFT finished it. No distortion of lower symmetry was looked for, except any that an order of spins or orbitals brings, so the crystal may be unstable against one.", "The values with spin–orbit coupling rest on a further run, with no atom moved. All the others leave it out.", "The hull is built from a list of measured and predicted phases of these elements, in the same method. Most of those were relaxed by a learned potential and then loosely by DFT, which in a few left the potential's cell as it was.", "The formation energy leaves out zero-point energy, which matters with so much hydrogen.", "A label such as Fr1 counts that element's sites, in the structure's order.", "The formation energy is relative to bcc Fr (a calculated form, as the solid has never been made), H₂ molecules and Cl₂ molecules.", "Our list of phases has no other structure of this formula, so none was compared.", "Nearly all the compounds of Fr from which the hull is built are copies of like elements' compounds, so a missing competing phase is likelier than usual.", "Francium has no stable isotope, so this crystal is radioactive.", "The gap in r²SCAN+rVV10 is typically 20 to 30% too narrow, by our tests."], "values": {"formation_energy_eV_per_atom": -0.885, "energy_above_hull_meV_per_atom": 22, "band_gap_eV": 2.65, "gap_is_direct": false, "least_direct_gap_eV": 2.78, "density_g_per_cm3": 5.35, "volume_Å3_per_atom": 36.55, "magnetic_order": "none", "formation_energy_with_spin_orbit_eV_per_atom": -0.888, "band_gap_with_spin_orbit_eV": 2.63, "least_direct_gap_with_spin_orbit_eV": 2.76, "dimensions_of_bonding": 3, "is_polar": false, "nearest_neighbours_Å": {"Fr–H": 3.23, "Fr–Cl": 3.49}, "neighbours": {"Fr1": "6 H at 3.24 Å [FrH₆ octahedron]", "Fr2": "3 H at 3.23 Å and 3 Cl at 3.49 Å [FrH₃Cl₃ octahedron, angles 84 to 92°]", "H": "6 Fr (3 at 3.23 and 3 at 3.24 Å)", "Cl": "6 Fr at 3.49 Å"}, "lowest_mixture_of_other_formulas": [{"formula": "FrH", "space_group": "Fm-3m", "share_of_atoms": 0.667, "formation_energy_eV_per_atom": -0.226, "structure_is_by_analogy": true}, {"formula": "FrCl", "space_group": "Pm-3m", "share_of_atoms": 0.333, "formation_energy_eV_per_atom": -2.266, "structure_is_by_analogy": true}], "energy_above_that_mixture_meV_per_atom": 22}, "structure": {"cell": {"a": 4.671, "c": 11.607}, "sites": [["Fr", "1a", 0, 0, 0], ["Fr", "2d", "1/3", "2/3", 0.3086], ["H", "2d", "1/3", "2/3", 0.8454], ["Cl", "1b", 0, 0, 0.5]], "relaxed_in": "r²SCAN+rVV10", "before_relaxation": {"source": "a guess, made by putting other elements into another crystal's structure, with its cell estimated from like compounds, by learned potentials and a fit to DFT's volumes", "space_group": "P-3m1", "cell": {"a": 4.766, "c": 11.651}, "sites": [["Fr", "1a", 0, 0, 0], ["Fr", "2d", "1/3", "2/3", 0.3121], ["H", "2d", "1/3", "2/3", 0.8451], ["Cl", "1b", 0, 0, 0.5]]}}, "notes_on_the_results": {"notes": ["The relaxed crystal is itself among the listed phases, one built by analogy with a form of Cs₃H₂Cl.", "No moments survive from a start with parallel spins.", "The band gap is indirect, from M to Γ. The least direct gap lies at Γ."]}, "run_times": {"relaxation_and_ground_state": ["The learned potential PET-MAD, first guess at the structure, which DFT may not use (6 atoms): 9 s on 4 vCPUs (Intel Xeon).", "r²SCAN+rVV10 single point, 2 runs (6 atoms): 23 s (36 k-points) and 33 s (50 k-points, spin-polarised) on 4 vCPUs (Intel Xeon).", "r²SCAN+rVV10 relaxation (6 atoms, 50 k-points, 6 steps): 70 s on 4 vCPUs (Intel Xeon).", "r²SCAN+rVV10 relaxation (6 atoms, 243 k-points, 2 steps): 7 s on 16 vCPUs (AMD EPYC).", "r²SCAN+rVV10 single point with band energies, 2 runs (6 atoms, 50 k-points): 17 s (bands at 19 k-points) and 23 s (bands at 52 k-points) on 4 vCPUs (Intel Xeon).", "r²SCAN+rVV10+SOC single point with band energies (6 atoms, 36 k-points, bands at 7 k-points): 61 s on 4 vCPUs (Intel Xeon).", "Together these used 18 vCPU-minutes."]}}